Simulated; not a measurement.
{"material": "P6₃mc BeO(10-10) on Cmcm BaZnOS(110)", "family": "junctions of semiconductors and insulators", "design": {"substrate": "BaZnOS", "film": "BeO", "fit": 1}, "method": "One abrupt interface between two stoichiometric slabs in vacuum, at 0 K, with the film strained to the substrate. Each crystal was relaxed beforehand in r²SCAN+rVV10 in VASP. The learned potential PET-MAD ranked its faces and endings, and with D3 chose the arrangement, and but for a ferromagnet set the film's thinning and inner displacements and each slab's far face, which DFT holds as they are. r²SCAN+rVV10 in our DFT code (PAW, 480 eV, dipole correction) relaxed up to 6 Å on each side of the interface, and the same atoms of each slab alone, for up to three pairs of endings. The values are those of the pair with the highest work of separation less what its two cuts cost in the potential. Band edges are those of the unstrained bulk crystals in HSE06, plus any spin–orbit shift from r²SCAN in VASP, lined up by the atoms' potentials in each slab's middle, and followed to the interface along any field there.", "check_against_measurements": {"summary": "The valence offsets were compared with published measurements on 103 pairs, whatever face was measured, and the conduction offsets on 40, many of them derived from measured gaps. They were 0.91 and 0.93 eV off (root mean square). Half of the valence offsets were within 0.38 eV, but 19 missed by over 1 eV, and the worst by 3.9 eV. Sorted afterwards, those with a face that is said to be made neutral by a partly filled plane, or with a warning of a field, did no better than predicting no change, and those with a gap of over 6 eV were about 1.2 eV off. The work and the dipole are unchecked. About a fifth of the library was added after this comparison: most of its magnets, ordered alloys and semimetals, every crystal of over 24 atoms, and those with Pr, Nd or a noble gas.", "properties": {"valence offset": {"bar": "missed, with a mean error in a change of 0.92 eV, against a bar of 0.35 and 1.76 for predicting no change", "least_change_taken_as_resolved": "0.95 eV"}, "conduction offset": {"bar": "missed, with a mean error in a change of 0.70 eV, against a bar of 0.35 and 1.42 for predicting no change", "least_change_taken_as_resolved": "0.95 eV"}}}, "known_limit": "Where a line on other endings gives only their values, their warnings weren't printed. Such an ending may have a field, charge in its bands, next to no gap or rearranged atoms, as about half of those in a test of junctions did. Our DFT code often warns that a k-mesh, which is shifted off Γ, lacks the crystal's symmetry. For 107 bulk crystals with that warning, the HSE06 gaps were within 0.1 eV of VASP's. Its effect on the slabs is untested.", "warnings": ["Nothing tests whether the two crystals would react, or whether this interface could be grown. Other faces, endings or oxygen contents can give very different values."], "substrate": {"formula": "BaZnOS", "space_group": "Cmcm", "lattice_lengths_A": [3.932, 12.838, 6.094], "face": "(110)", "cells_in_the_ending": 1, "outer_planes_before_relaxing": "Zn, O₂ at 0.4 Å, Zn at 0.7 Å, S at 1.5 Å", "hse06_gap_eV": 3.38, "spin_orbit_coupling_included": true, "bare_ionisation_energy_eV": 5.3, "bare_electron_affinity_eV": 1.92}, "film": {"formula": "BeO", "space_group": "P6_3mc", "lattice_lengths_A": [2.689, 2.689, 4.366], "face": "(10-10)", "cells_in_the_ending": 1, "outer_planes_before_relaxing": "BeO, BeO at 0.8 Å, BeO at 2.3 Å", "hse06_gap_eV": 9.59, "spin_orbit_coupling_included": false, "bare_ionisation_energy_eV": 8.51, "bare_electron_affinity_eV": -1.08}, "fit": "7 cells of BeO(10-10) on 2 of BaZnOS(110), with [2-423] along [1-10], in 81.8 Å² and 276 atoms; the film is strained by +4.1% and −4.4% in the plane and +0.5% along its normal", "values": {"valence_offset_eV": -3.34, "conduction_offset_eV": 2.87, "work_of_separation_J_per_m2": 1.27, "shortest_distance_across_A": 1.59, "interface_dipole_eV": -0.13, "alignment": "straddling (type I), with the lower conduction edge in BaZnOS and the higher valence edge in BaZnOS"}, "standard_errors": {}, "definitions": {"valence_offset_eV": "The film's valence edge less the substrate's.", "conduction_offset_eV": "The film's conduction edge less the substrate's.", "work_of_separation_J_per_m2": "The energy to part the interface into two relaxed slabs, with the film still strained.", "shortest_distance_across_A": "The shortest distance between an atom of the substrate and one of the film.", "interface_dipole_eV": "How far joining raises the film's levels against the substrate's, from where a common vacuum level puts them."}, "search": ["the learned potential PET-MAD, with D3's dispersion, relaxed 48 placings of 3 pairs of endings, and has a work of separation of 1.45 J/m² for this one", "BaZnOS ends, before relaxing and in one cell of its face, in Zn, O₂ at 0.4 Å, Zn at 0.7 Å, S at 1.5 Å", "BeO ends, before relaxing and in one cell of its face, in BeO, BeO at 0.8 Å, BeO at 2.3 Å"], "other_endings": ["in the same DFT with BaZnOS ending in S, Ba at 0.3 Å, Ba at 1.1 Å, S at 1.5 Å, which ranks 0.33 J/m² behind: valence offset −2.86 eV, conduction offset +3.36 eV, dipole +0.54 eV and work of separation 0.94 J/m²", "in the same DFT with BaZnOS ending in Ba, S at 0.3 Å, Zn at 1.1 Å, O₂ at 1.5 Å, which ranks 0.62 J/m² behind: valence offset −2.80 eV, conduction offset +3.41 eV, dipole +1.09 eV and work of separation 0.75 J/m²"], "bonding": "shortest distance across 1.59 Å (Be–O, the film's atom first); contacts within 1.17 times their covalent radii and 0.7 Å of both atoms' shortest: Be–O 2.4 per nm² at 1.59 Å, O–Zn 2.4 per nm² at 1.96–2.01 Å", "structure": {"cell_A": [[0.0, 6.713, 0.0], [-12.189, 0.0, 0.0], [0.0, 0.0, 48.0]], "symbols": "S Ba Ba S Zn O O Zn S Ba Ba S Zn O O Zn S Ba Ba S Zn O O Zn S Ba Ba S Zn O O Zn S Ba Ba S Zn O O Zn S Ba Ba S Zn O O Zn S Ba Ba S Zn O O Zn S Ba Ba S Zn O O Zn S Ba Ba S Zn O O Zn S Ba Ba S Zn O O Zn Be O Be O Be O Be O Be O Be O Be O Be O Be O Be O Be O Be O Be O Be O Be O Be O Be O Be O Be O Be O Be O Be O Be O Be O Be O Be O Be O Be O Be O Be O Be O Be O Be O Be O Be O Be O Be O Be O Be O Be O Be O Be O Be O Be O Be O Be O Be O Be O Be O Be O Be O Be O Be O Be O Be O Be O Be O Be O Be O Be O Be O Be O Be O Be O Be O Be O Be O Be O Be O Be O Be O Be O Be O Be O Be O Be O Be O Be O Be O Be O Be O Be O Be O Be O Be O Be O Be O Be O Be O Be O Be O Be O Be O Be O Be O Be O Be O Be O", "substrate_atoms": 80, "positions_from_the_learned_potential_A": [[-4.57, 3.46, 6.86], [-1.52, 2.95, 7.44], [-4.57, 0.07, 8.1], [-1.53, 6.02, 8.19], [-4.57, 3.24, 9.12], [-3.03, 2.08, 9.6], [-6.12, 2.08, 9.61], [-1.52, 0.82, 9.93], [-4.57, 5.02, 10.68], [-1.52, 3.99, 11.05], [-4.57, 1.37, 11.83], [-1.53, 0.29, 12.18], [-4.57, 4.47, 12.95], [-3.05, 3.26, 13.32], [-6.09, 3.26, 13.32], [-1.52, 2.05, 13.69], [-4.57, 6.21, 14.47], [-1.52, 5.15, 14.79], [-4.57, 2.52, 15.6], [-1.52, 1.46, 15.92], [-4.57, 5.62, 16.7], [-3.05, 4.41, 17.08], [-6.09, 4.41, 17.08], [-1.52, 3.2, 17.45], [-4.57, 0.65, 18.23], [-1.52, 6.3, 18.55], [-4.57, 3.67, 19.36], [-1.52, 2.61, 19.68], [-4.6, 0.03, 20.54], [-3.05, 5.53, 20.84], [-6.1, 5.5, 20.68], [-1.5, 4.37, 21.26], [-4.58, 1.77, 22.08], [-1.56, 0.84, 22.24], [-4.53, 4.66, 23.13], [-1.45, 3.68, 23.47], [-4.88, 0.94, 24.34], [-3.34, 6.54, 24.75], [-6.18, 6.4, 23.83], [-1.5, 5.62, 24.72], [-10.67, 3.46, 6.86], [-7.62, 2.95, 7.44], [-10.67, 0.07, 8.1], [-7.62, 6.02, 8.19], [-10.67, 3.24, 9.12], [-9.13, 2.08, 9.6], [-0.02, 2.08, 9.61], [-7.62, 0.82, 9.93], [-10.66, 5.02, 10.68], [-7.62, 3.99, 11.05], [-10.67, 1.37, 11.83], [-7.62, 0.29, 12.18], [-10.67, 4.47, 12.95], [-9.14, 3.26, 13.32], [0.0, 3.26, 13.32], [-7.62, 2.05, 13.69], [-10.67, 6.21, 14.47], [-7.62, 5.15, 14.79], [-10.67, 2.52, 15.6], [-7.62, 1.46, 15.92], [-10.67, 5.62, 16.7], [-9.14, 4.41, 17.08], [0.0, 4.41, 17.08], [-7.62, 3.2, 17.45], [-10.67, 0.65, 18.23], [-7.62, 6.3, 18.55], [-10.67, 3.67, 19.36], [-7.62, 2.61, 19.68], [-10.69, 0.07, 20.51], [-9.16, 5.54, 20.84], [-0.0, 5.53, 20.72], [-7.6, 4.37, 21.26], [-10.7, 1.82, 22.03], [-7.69, 0.84, 22.23], [-10.63, 4.77, 23.09], [-7.65, 3.62, 23.47], [-10.84, 1.1, 24.34], [-9.18, 0.16, 24.71], [-0.02, 6.53, 23.96], [-7.65, 5.52, 24.62], [-2.58, 3.62, 40.91], [-1.43, 2.68, 41.14], [-0.11, 3.25, 40.49], [-10.97, 2.19, 40.42], [-1.82, 4.68, 38.8], [-0.54, 3.62, 38.84], [-0.98, 2.3, 38.07], [-11.85, 1.23, 38.05], [-2.71, 3.73, 36.51], [-1.4, 2.66, 36.52], [-0.1, 3.25, 35.72], [-10.98, 2.18, 35.71], [-1.84, 4.69, 34.17], [-0.53, 3.62, 34.18], [-0.97, 2.29, 33.38], [-11.85, 1.22, 33.37], [-2.71, 3.73, 31.83], [-1.4, 2.66, 31.84], [-0.1, 3.25, 31.04], [-10.98, 2.18, 31.03], [-1.86, 4.69, 29.51], [-0.53, 3.62, 29.5], [-11.4, 4.18, 28.77], [-10.12, 3.13, 28.66], [-2.73, 3.74, 27.1], [-1.4, 2.67, 27.13], [-0.0, 3.14, 26.61], [-11.03, 2.16, 26.26], [-0.84, 5.54, 40.91], [-11.88, 4.6, 41.14], [-10.56, 5.17, 40.49], [-9.23, 4.11, 40.42], [-0.08, 6.59, 38.8], [-10.98, 5.54, 38.84], [-11.43, 4.22, 38.07], [-10.11, 3.15, 38.05], [-0.97, 5.65, 36.51], [-11.85, 4.58, 36.52], [-10.55, 5.17, 35.72], [-9.24, 4.1, 35.71], [-0.1, 6.61, 34.17], [-10.98, 5.54, 34.18], [-11.42, 4.21, 33.38], [-10.11, 3.14, 33.37], [-0.97, 5.65, 31.83], [-11.85, 4.58, 31.84], [-10.55, 5.17, 31.04], [-9.24, 4.1, 31.03], [-0.1, 6.62, 29.52], [-10.98, 5.54, 29.5], [-9.66, 6.14, 28.74], [-8.38, 5.05, 28.72], [-0.98, 5.65, 27.25], [-11.85, 4.56, 27.14], [-10.44, 5.1, 26.71], [-9.29, 4.15, 26.39], [-4.32, 1.7, 40.91], [-3.17, 0.77, 41.14], [-1.85, 1.33, 40.49], [-0.53, 0.27, 40.42], [-3.57, 2.76, 38.8], [-2.28, 1.71, 38.84], [-2.72, 0.38, 38.07], [-1.4, 6.02, 38.05], [-4.45, 1.81, 36.51], [-3.14, 0.74, 36.52], [-1.84, 1.33, 35.72], [-0.53, 0.26, 35.71], [-3.58, 2.77, 34.17], [-2.27, 1.7, 34.18], [-2.71, 0.37, 33.38], [-1.4, 6.02, 33.37], [-4.45, 1.81, 31.83], [-3.14, 0.74, 31.84], [-1.84, 1.33, 31.04], [-0.53, 0.26, 31.03], [-3.59, 2.78, 29.49], [-2.27, 1.71, 29.5], [-0.96, 2.28, 28.77], [-11.85, 1.24, 28.71], [-4.44, 1.84, 27.11], [-3.16, 0.78, 27.2], [-1.77, 1.23, 26.69], [-0.6, 0.28, 26.53], [-7.81, 4.58, 40.91], [-6.65, 3.64, 41.14], [-5.34, 4.21, 40.49], [-4.01, 3.15, 40.42], [-7.05, 5.64, 38.8], [-5.76, 4.58, 38.84], [-6.2, 3.26, 38.07], [-4.88, 2.19, 38.05], [-7.94, 4.69, 36.51], [-6.62, 3.62, 36.52], [-5.32, 4.21, 35.72], [-4.01, 3.14, 35.71], [-7.07, 5.65, 34.17], [-5.75, 4.58, 34.18], [-6.19, 3.25, 33.38], [-4.88, 2.18, 33.37], [-7.94, 4.69, 31.83], [-6.62, 3.62, 31.84], [-5.32, 4.21, 31.04], [-4.01, 3.14, 31.03], [-7.07, 5.66, 29.49], [-5.75, 4.59, 29.47], [-4.43, 5.18, 28.72], [-3.15, 4.1, 28.69], [-7.98, 4.68, 27.17], [-6.63, 3.61, 27.12], [-5.2, 4.12, 26.69], [-4.05, 3.19, 26.36], [-6.07, 6.5, 40.91], [-4.91, 5.56, 41.14], [-3.6, 6.13, 40.49], [-2.27, 5.07, 40.42], [-5.31, 0.84, 38.8], [-4.02, 6.5, 38.84], [-4.46, 5.17, 38.07], [-3.14, 4.1, 38.05], [-6.19, 6.61, 36.51], [-4.88, 5.54, 36.52], [-3.58, 6.13, 35.72], [-2.27, 5.06, 35.71], [-5.32, 0.85, 34.17], [-4.01, 6.5, 34.18], [-4.45, 5.17, 33.38], [-3.14, 4.1, 33.37], [-6.19, 6.61, 31.83], [-4.88, 5.54, 31.84], [-3.58, 6.13, 31.04], [-2.27, 5.06, 31.03], [-5.33, 0.86, 29.49], [-4.02, 6.5, 29.5], [-2.72, 0.36, 28.75], [-1.41, 6.02, 28.77], [-6.18, 6.6, 27.09], [-4.86, 5.57, 27.09], [-3.46, 6.14, 26.31], [-2.23, 5.08, 26.49], [-9.55, 2.66, 40.91], [-8.39, 1.72, 41.14], [-7.08, 2.29, 40.49], [-5.75, 1.23, 40.42], [-8.79, 3.72, 38.8], [-7.5, 2.67, 38.84], [-7.95, 1.34, 38.07], [-6.63, 0.27, 38.05], [-9.68, 2.77, 36.51], [-8.37, 1.7, 36.52], [-7.06, 2.29, 35.72], [-5.75, 1.22, 35.71], [-8.81, 3.73, 34.17], [-7.49, 2.66, 34.18], [-7.94, 1.33, 33.38], [-6.63, 0.26, 33.37], [-9.68, 2.77, 31.83], [-8.37, 1.7, 31.84], [-7.06, 2.29, 31.04], [-5.75, 1.22, 31.03], [-8.82, 3.72, 29.49], [-7.51, 2.66, 29.48], [-6.19, 3.24, 28.76], [-4.9, 2.19, 28.69], [-9.67, 2.76, 27.02], [-8.37, 1.7, 27.04], [-6.96, 2.19, 26.58], [-5.75, 1.26, 26.31], [-11.29, 0.74, 40.91], [-10.14, 6.52, 41.14], [-8.82, 0.37, 40.49], [-7.49, 6.03, 40.42], [-10.53, 1.8, 38.8], [-9.24, 0.75, 38.84], [-9.69, 6.13, 38.07], [-8.37, 5.06, 38.05], [-11.42, 0.85, 36.51], [-10.11, 6.5, 36.52], [-8.81, 0.37, 35.72], [-7.5, 6.02, 35.71], [-10.55, 1.81, 34.17], [-9.24, 0.74, 34.18], [-9.68, 6.13, 33.38], [-8.37, 5.06, 33.37], [-11.42, 0.85, 31.83], [-10.11, 6.5, 31.84], [-8.81, 0.37, 31.04], [-7.5, 6.02, 31.03], [-10.54, 1.82, 29.49], [-9.23, 0.75, 29.49], [-7.94, 1.31, 28.69], [-6.62, 0.28, 28.67], [-11.45, 0.83, 27.14], [-10.14, 6.52, 27.18], [-8.81, 0.3, 26.27], [-7.52, 6.01, 26.49]], "relaxed_positions_A": [[-4.57, 3.46, 6.86], [-1.52, 2.95, 7.44], [-4.57, 0.07, 8.1], [-1.53, 6.02, 8.19], [-4.57, 3.24, 9.12], [-3.03, 2.08, 9.6], [-6.12, 2.08, 9.61], [-1.52, 0.82, 9.93], [-4.57, 5.02, 10.68], [-1.52, 3.99, 11.05], [-4.57, 1.37, 11.83], [-1.53, 0.29, 12.18], [-4.57, 4.47, 12.95], [-3.05, 3.26, 13.32], [-6.09, 3.26, 13.32], [-1.52, 2.05, 13.69], [-4.57, 6.21, 14.47], [-1.52, 5.15, 14.79], [-4.57, 2.52, 15.6], [-1.52, 1.46, 15.92], [-4.57, 5.62, 16.7], [-3.05, 4.41, 17.08], [-6.09, 4.41, 17.08], [-1.52, 3.2, 17.45], [-4.57, 0.65, 18.23], [-1.52, 6.3, 18.55], [-4.57, 3.67, 19.36], [-1.52, 2.61, 19.68], [-4.59, 0.03, 20.5], [-3.05, 5.54, 20.87], [-6.09, 5.5, 20.74], [-1.51, 4.35, 21.26], [-4.57, 1.77, 22.07], [-1.55, 0.82, 22.22], [-4.56, 4.69, 23.06], [-1.49, 3.64, 23.5], [-4.87, 0.96, 24.29], [-3.35, 6.56, 24.78], [-6.19, 6.42, 23.86], [-1.54, 5.59, 24.7], [-10.67, 3.46, 6.86], [-7.62, 2.95, 7.44], [-10.67, 0.07, 8.1], [-7.62, 6.02, 8.19], [-10.67, 3.24, 9.12], [-9.13, 2.08, 9.6], [-0.02, 2.08, 9.61], [-7.62, 0.82, 9.93], [-10.66, 5.02, 10.68], [-7.62, 3.99, 11.05], [-10.67, 1.37, 11.83], [-7.62, 0.29, 12.18], [-10.67, 4.47, 12.95], [-9.14, 3.26, 13.32], [0.0, 3.26, 13.32], [-7.62, 2.05, 13.69], [-10.67, 6.21, 14.47], [-7.62, 5.15, 14.79], [-10.67, 2.52, 15.6], [-7.62, 1.46, 15.92], [-10.67, 5.62, 16.7], [-9.14, 4.41, 17.08], [0.0, 4.41, 17.08], [-7.62, 3.2, 17.45], [-10.67, 0.65, 18.23], [-7.62, 6.3, 18.55], [-10.67, 3.67, 19.36], [-7.62, 2.61, 19.68], [-10.68, 0.05, 20.49], [-9.16, 5.54, 20.87], [0.01, 5.52, 20.78], [-7.6, 4.36, 21.26], [-10.69, 1.81, 22.03], [-7.67, 0.83, 22.21], [-10.67, 4.75, 23.05], [-7.66, 3.61, 23.5], [-10.84, 1.07, 24.29], [-9.19, 0.17, 24.75], [-0.03, 6.5, 23.98], [-7.67, 5.53, 24.62], [-2.59, 3.65, 40.95], [-1.44, 2.71, 41.18], [-0.12, 3.28, 40.53], [-10.98, 2.22, 40.46], [-1.83, 4.7, 38.84], [-0.55, 3.65, 38.88], [-0.99, 2.32, 38.11], [-11.86, 1.25, 38.09], [-2.72, 3.76, 36.54], [-1.41, 2.69, 36.56], [-0.11, 3.28, 35.76], [-10.99, 2.21, 35.75], [-1.85, 4.72, 34.21], [-0.54, 3.65, 34.22], [-0.98, 2.32, 33.42], [-11.86, 1.25, 33.41], [-2.72, 3.76, 31.87], [-1.41, 2.69, 31.88], [-0.11, 3.28, 31.08], [-10.99, 2.21, 31.07], [-1.87, 4.71, 29.53], [-0.54, 3.65, 29.54], [-11.4, 4.21, 28.79], [-10.12, 3.15, 28.71], [-2.74, 3.76, 27.11], [-1.4, 2.7, 27.16], [-0.02, 3.17, 26.6], [-11.03, 2.19, 26.3], [-0.85, 5.57, 40.95], [-11.89, 4.63, 41.18], [-10.57, 5.2, 40.53], [-9.24, 4.13, 40.46], [-0.09, 6.62, 38.84], [-10.99, 5.57, 38.88], [-11.44, 4.24, 38.11], [-10.12, 3.17, 38.09], [-0.98, 5.67, 36.54], [-11.86, 4.61, 36.56], [-10.56, 5.2, 35.76], [-9.25, 4.12, 35.75], [-0.11, 6.63, 34.21], [-10.99, 5.56, 34.22], [-11.43, 4.24, 33.42], [-10.12, 3.17, 33.41], [-0.98, 5.67, 31.87], [-11.86, 4.61, 31.88], [-10.56, 5.2, 31.08], [-9.25, 4.12, 31.07], [-0.11, 6.64, 29.54], [-10.98, 5.56, 29.54], [-9.67, 6.16, 28.77], [-8.38, 5.08, 28.76], [-0.98, 5.68, 27.26], [-11.85, 4.59, 27.16], [-10.44, 5.13, 26.69], [-9.3, 4.18, 26.44], [-4.33, 1.73, 40.95], [-3.18, 0.79, 41.18], [-1.86, 1.36, 40.53], [-0.54, 0.3, 40.46], [-3.58, 2.79, 38.84], [-2.29, 1.73, 38.88], [-2.73, 0.41, 38.11], [-1.41, 6.05, 38.09], [-4.46, 1.84, 36.54], [-3.15, 0.77, 36.56], [-1.85, 1.36, 35.76], [-0.54, 0.29, 35.75], [-3.59, 2.8, 34.21], [-2.28, 1.73, 34.22], [-2.72, 0.4, 33.42], [-1.41, 6.04, 33.41], [-4.46, 1.84, 31.87], [-3.15, 0.77, 31.88], [-1.85, 1.36, 31.08], [-0.54, 0.29, 31.07], [-3.6, 2.8, 29.52], [-2.28, 1.73, 29.54], [-0.97, 2.31, 28.78], [-11.86, 1.27, 28.75], [-4.45, 1.86, 27.12], [-3.16, 0.8, 27.23], [-1.78, 1.27, 26.68], [-0.61, 0.31, 26.56], [-7.82, 4.61, 40.95], [-6.66, 3.67, 41.18], [-5.35, 4.24, 40.53], [-4.02, 3.17, 40.46], [-7.06, 5.66, 38.84], [-5.77, 4.61, 38.88], [-6.21, 3.28, 38.11], [-4.89, 2.21, 38.09], [-7.94, 4.72, 36.54], [-6.63, 3.65, 36.56], [-5.33, 4.24, 35.76], [-4.02, 3.17, 35.75], [-7.07, 5.67, 34.21], [-5.76, 4.61, 34.22], [-6.2, 3.28, 33.42], [-4.89, 2.21, 33.41], [-7.94, 4.72, 31.87], [-6.63, 3.65, 31.88], [-5.33, 4.24, 31.08], [-4.02, 3.17, 31.07], [-7.08, 5.69, 29.51], [-5.76, 4.61, 29.52], [-4.44, 5.21, 28.74], [-3.16, 4.12, 28.73], [-7.98, 4.71, 27.19], [-6.63, 3.64, 27.16], [-5.21, 4.15, 26.68], [-4.06, 3.21, 26.4], [-6.08, 6.52, 40.95], [-4.92, 5.59, 41.18], [-3.6, 6.16, 40.53], [-2.28, 5.09, 40.46], [-5.32, 0.87, 38.84], [-4.03, 6.53, 38.88], [-4.47, 5.2, 38.11], [-3.15, 4.13, 38.09], [-6.2, 6.63, 36.54], [-4.89, 5.56, 36.56], [-3.59, 6.15, 35.76], [-2.28, 5.08, 35.75], [-5.33, 0.88, 34.21], [-4.02, 6.52, 34.22], [-4.46, 5.2, 33.42], [-3.15, 4.12, 33.41], [-6.2, 6.63, 31.87], [-4.89, 5.56, 31.88], [-3.59, 6.15, 31.08], [-2.28, 5.08, 31.07], [-5.34, 0.88, 29.51], [-4.03, 6.53, 29.54], [-2.73, 0.39, 28.77], [-1.41, 6.04, 28.8], [-6.18, 6.63, 27.1], [-4.87, 5.59, 27.12], [-3.47, 6.17, 26.32], [-2.24, 5.1, 26.52], [-9.56, 2.69, 40.95], [-8.4, 1.75, 41.18], [-7.09, 2.32, 40.53], [-5.76, 1.26, 40.46], [-8.8, 3.74, 38.84], [-7.51, 2.69, 38.88], [-7.96, 1.37, 38.11], [-6.63, 0.29, 38.09], [-9.69, 2.8, 36.54], [-8.37, 1.73, 36.56], [-7.07, 2.32, 35.76], [-5.76, 1.25, 35.75], [-8.82, 3.76, 34.21], [-7.5, 2.69, 34.22], [-7.94, 1.36, 33.42], [-6.63, 0.29, 33.41], [-9.69, 2.8, 31.87], [-8.37, 1.73, 31.88], [-7.07, 2.32, 31.08], [-5.76, 1.25, 31.07], [-8.83, 3.75, 29.52], [-7.51, 2.68, 29.52], [-6.2, 3.26, 28.78], [-4.9, 2.22, 28.73], [-9.68, 2.78, 27.03], [-8.38, 1.72, 27.08], [-6.98, 2.22, 26.57], [-5.76, 1.28, 26.35], [-11.3, 0.77, 40.95], [-10.14, 6.55, 41.18], [-8.83, 0.4, 40.53], [-7.5, 6.05, 40.46], [-10.54, 1.83, 38.84], [-9.25, 0.77, 38.88], [-9.7, 6.16, 38.11], [-8.38, 5.09, 38.09], [-11.43, 0.88, 36.54], [-10.12, 6.52, 36.56], [-8.82, 0.4, 35.76], [-7.51, 6.04, 35.75], [-10.56, 1.84, 34.21], [-9.25, 0.77, 34.22], [-9.69, 6.15, 33.42], [-8.38, 5.08, 33.41], [-11.43, 0.88, 31.87], [-10.12, 6.52, 31.88], [-8.82, 0.4, 31.08], [-7.51, 6.04, 31.07], [-10.55, 1.84, 29.52], [-9.24, 0.78, 29.53], [-7.95, 1.34, 28.71], [-6.63, 0.3, 28.71], [-11.45, 0.87, 27.15], [-10.14, 6.55, 27.22], [-8.82, 0.32, 26.29], [-7.52, 6.03, 26.51]], "largest_force_eV_per_A": 0.069}, "run_times": ["structure search with the learned potential PET-MAD and D3 (276 atoms): 825 s on 16 vCPUs (Intel Xeon).", "r²SCAN+rVV10 potentials and edges of a bulk crystal in our DFT code, 2 runs (4 to 8 atoms): 3 to 7 s each on 16 vCPUs (AMD EPYC, Intel Xeon).", "HSE06 band edges of a bulk crystal in our DFT code, 2 runs (4 to 8 atoms): 4 to 10 s each on 16 vCPUs (AMD EPYC).", "r²SCAN+rVV10 relaxation of a slab in our DFT code, 7 runs (80 to 276 atoms): 46 to 1,269 s each on 16 vCPUs (AMD EPYC, Intel Xeon).", "r²SCAN+rVV10 single point of a slab in our DFT code, 7 runs (80 to 276 atoms): 28 to 324 s each on 16 vCPUs (AMD EPYC, Intel Xeon)."]}